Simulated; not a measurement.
{"property": "how strain changes a point defect's energies", "host": "4H-SiC", "formula": "SiC", "defect": "N on a site of C paired with Sc on a site of Si", "symbol": "N_C–Sc_Si", "method": "Plane-wave PAW DFT, in a supercell of 160 sites with one k-point away from Γ, Gaussian smearing of 0.01 eV and no symmetry, at 0 K and without vibrations, dispersion or spin–orbit coupling. Each charge starts from its own lowest site, structure and spin, which a search of many sites, rebonded shapes and random moves had found in r²SCAN and HSE06, without strain and with an older build. HSE06 relaxed the atoms to 0.005 eV/Å without strain, and to 0.01 at each strain of the series. DD-r²SCAN and r²SCAN each moved the atoms again, without strain. Each method has its own lattice and elastic constants, and its cutoff's middle is 510 eV in HSE06, 570 eV in DD-r²SCAN and 570 eV in r²SCAN. DD-r²SCAN is a dielectric-dependent global hybrid on r²SCAN, whose 15.1% of exact exchange is the inverse of r²SCAN's optical permittivity. G₀W₀ gives only the slope of the host's gap, on r²SCAN's orbitals and lattice and among 6×6×2 k-points. Each relaxed cell was searched for lower electronic states. A strained one starts from the unstrained structure and magnetic order, so another form may come lower under strain. Dipoles come from the stress less the perfect supercell's, averaged over the defect's own symmetry.", "known_error": "Against measurements, and as a share of their mean size, HSE06 missed the volumes of 12 dopants in Si, Ge, GaAs and diamond by 20% on average, the pressure shifts of 16 levels in Si, Ge, GaAs and InP by 19%, and the traceless dipoles of 6 defects in Si and diamond by 26%, with every clear sign right. Most of those levels' shifts are largely the band's own. No other host was checked, and so no oxide or nitride.", "definitions": "Strain and stress are positive in tension. The conventional cell's a lies along x and its b in the plane of x and y, and tensors are listed as xx, yy, zz, yz, xz and xy. The elastic dipole is minus the formation energy's slope in the strain, with the atoms' chemical potentials fixed. The relaxation volume is that energy's slope in the pressure, where 1 Å³ is 6.24 meV/GPa. It's the crystal's change of volume at a fixed number of sites. An atom's listed neighbours are only its nearest, and may leave out bonds that are over about a tenth longer. Under biaxial strain the crystal is a film on the named plane with a free face, and under uniaxial stress a bar along the named direction with free sides, both by linear elasticity. Slopes are for the printed orientation under each equivalent plane or direction. The series takes at each sign the one that lowers the energy most, as if the defect could turn. The values hold only for the printed form and its copies under the host's symmetry. Any form on an unlike site or along an unlike bond (basal instead of along c, or the reverse) wasn't strained, though it can lie close in energy and have slopes of the other sign.", "notes": [], "host_crystal": {"space_group": "P6_3mc", "a_b_c_Å": {"HSE06": [3.073, 3.073, 10.056], "DD-r²SCAN": [3.069, 3.069, 10.048], "r²SCAN": [3.078, 3.078, 10.077]}, "volume_per_atom_Å3": {"HSE06": 10.28, "DD-r²SCAN": 10.25, "r²SCAN": 10.33}, "bulk_modulus_GPa": {"HSE06": 232, "DD-r²SCAN": 235, "r²SCAN": 227}, "elastic_constants_in_HSE06_GPa": {"C11": 528, "C12": 115, "C13": 57, "C33": 577, "C44": 171, "C66": 207}, "band_gap_eV": {"HSE06": 3.15, "DD-r²SCAN": 3.51, "r²SCAN": 2.61}, "gap_under_pressure_meV_per_GPa": {"HSE06": 2.3, "DD-r²SCAN": 3.0, "r²SCAN": 2.3, "G₀W₀": 4.4}}, "states": [{"charge": 0, "net_spin_μB": 0, "structure_in_HSE06": {"point_group_within_0.1_Å": "m", "in_words": "One N has 3 Si at 1.83 Å and 1 Sc at 2.10 Å, and lies 0.30 Å from a site of C, which in the perfect crystal has 4 neighbours at a mean 1.88 Å. One Sc has 3 C at 2.09 to 2.13 Å, 1 N at 2.10 Å and 1 Si at 3.03 Å, and lies on a site of Si, which in the perfect crystal has 4 neighbours at a mean 1.88 Å.", "nearest_atoms_Å": ["Sc 0.87 -0.50 0.31", "N -0.87 0.50 -0.31", "Si -2.23 -0.50 0.40", "Si -0.69 0.40 -2.12", "Si -0.67 2.17 0.40", "C 0.92 -2.51 -0.27", "C 2.64 0.46 -0.27", "C 0.92 -0.53 2.44"]}, "Bader_charges_and_volumes_in_HSE06": "N -2.34 e and 14.1 Å³; Sc +1.83 e and 9.1 Å³; the perfect host's C -2.86 e and 16.3 Å³; the perfect host's Si +2.86 e and 4.3 Å³", "elastic_dipole_eV": {"HSE06": [13.4, 10.8, 4.0, -1.0, 1.8, -2.2], "DD-r²SCAN": [13.6, 11.0, 3.9, -1.0, 1.8, -2.3], "r²SCAN": [13.1, 10.5, 3.8, -1.0, 1.7, -2.3]}, "relaxation_volume_Å3": {"HSE06": 6.4, "DD-r²SCAN": 6.4, "r²SCAN": 6.4}, "slopes_of_the_formation_energy": {"meV_per_%_of_biaxial_strain": {"(0 0 1)": {"HSE06": -234, "DD-r²SCAN": -239, "r²SCAN": -230}}, "meV_per_%_of_strain_under_uniaxial_stress": {"[1 0 0], [0 1 0]": {"HSE06": -108, "DD-r²SCAN": -111, "r²SCAN": -107}, "[1 1 0]": {"HSE06": -61, "DD-r²SCAN": -63, "r²SCAN": -61}}}}], "agreement_of_the_methods": "Each of the defect's volumes and slopes has 3 methods. Of the 4 that aren't close to zero, they agree on every sign, and their range is a median 4% of the largest size.", "series_in_HSE06": {"hydrostatic_pressure": {"volume_change_%": [-1.5, 0.0, 1.5], "pressure_GPa": [3.6, 0.0, -3.38], "band_gap_eV": [3.153, 3.146, 3.138], "charge_0": {"change_in_formation_energy_meV": [142, 0, -139], "mean_distance_from_N_to_its_3_nearest_Si_Å": [1.819, 1.828, 1.838], "mean_distance_from_Sc_to_its_3_nearest_C_Å": [2.096, 2.106, 2.116]}}, "biaxial_strain_on_(0 0 1)": {"strain_%": [-2.0, -1.0, 0.0, 1.0, 2.0], "stress_GPa": [-13.7, -6.58, 0.0, 6.06, 11.62], "volume_change_per_unit_strain": 1.8, "band_gap_eV": [2.986, 3.073, 3.146, 3.145, 3.042], "charge_0": {"change_in_formation_energy_meV": [453, 230, 0, -236, -476], "mean_distance_from_N_to_its_3_nearest_Si_Å": [1.812, 1.82, 1.828, 1.836, 1.845], "mean_distance_from_Sc_to_its_3_nearest_C_Å": [2.079, 2.092, 2.106, 2.12, 2.134]}}, "uniaxial_stress_along_[1 0 0]_unless_another_is_named": {"strain_%": [-1.0, 0.0, 1.0], "stress_GPa": [-5.12, 0.0, 4.87], "volume_change_per_unit_strain": 0.71, "band_gap_eV": [3.04, 3.146, 3.069], "charge_0": {"direction": ["[1 1 0]", null, "[1 0 0]"], "change_in_formation_energy_meV": [56, 0, -112], "mean_distance_from_N_to_its_3_nearest_Si_Å": [1.821, 1.828, 1.829], "mean_distance_from_Sc_to_its_3_nearest_C_Å": [2.1, 2.106, 2.111]}}}, "run_times": ["HSE06 relaxation and search for lower states of the perfect supercell, in the DFT code (160 atoms): 21 s on one H100.", "HSE06 relaxation and search for lower states, in the DFT code (160 atoms): 23 s on one H100.", "HSE06 relaxations and searches for lower states under strain of the perfect supercell, in the DFT code, 4 runs (160 atoms): 33 to 60 s each on one H200.", "HSE06 relaxations and searches for lower states under strain, in the DFT code (160 atoms): 174 s on one H100.", "DD-r²SCAN relaxation and search for lower states of the perfect supercell, in the DFT code (160 atoms): 26 s on one H100.", "DD-r²SCAN relaxation and search for lower states, in the DFT code (160 atoms): 38 s on one H100.", "r²SCAN relaxation and search for lower states of the perfect supercell, in the DFT code (160 atoms): 89 s on 8 vCPUs (AMD EPYC).", "r²SCAN relaxation and search for lower states, in the DFT code (160 atoms): 159 s on 8 vCPUs (AMD EPYC 9755)."]}